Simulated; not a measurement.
{"formula": "CoAsTe", "space_group": "Pbca", "property": "effective masses", "method": {"name": "r²SCAN without spin–orbit coupling or phonons, as the bare bands' conductivity masses, averaged over each edge's carriers at 300 K", "program": "The DFT code and BoltzTraP2 26.3.1", "known_error": "We have no test on the edges of a gap that may lie between d levels, whose masses depend strongly on the functional."}, "notes": ["A carrier's mass is the harmonic mean over directions.", "The distance to the next band is the least at one k-point, among the states within 0.1 eV of the edge.", "Spin–orbit coupling on its heavy atoms can change the masses markedly.", "Coordinates of k are in the reciprocal axes of the conventional cell."], "caution": "Some of these results are doubtful; see the notes after them.", "values": {"electron_mass_mₑ": 1.1, "electron_masses_by_direction_mₑ": {"along b": 0.7, "along a": 1.4, "along c": 2.2}, "electron_density_of_states_mass_mₑ": 1.5, "effective_density_of_conduction_states_at_300_K_per_cm3": 4.6e+19, "conduction_bottom_at": "Γ", "distance_to_the_next_conduction_band_eV": 0.02, "hole_mass_mₑ": 0.58, "hole_masses_by_direction_mₑ": {"along c": 0.39, "along a": 0.58, "along b": 1.1}, "hole_density_of_states_mass_mₑ": 1.7, "effective_density_of_valence_states_at_300_K_per_cm3": 5.5e+19, "valence_top_at": "near k = (0, 0, 0.45)", "distance_to_the_next_valence_band_eV": 0.0}, "structure": {"cell": {"a": 5.985, "b": 6.1, "c": 11.956}, "sites": [["Co", "8c", 0.0103, 0.1713, 0.1207], ["As", "8c", 0.1382, 0.6772, 0.5618], ["Te", "8c", 0.1208, 0.0552, 0.3214]], "relaxed_in": "r²SCAN", "starting_structure": "a guess, made by putting other elements into another crystal's structure, and relaxing or resizing it with learned potentials"}, "ground_state": {"method": "r²SCAN", "program": "dft", "energy_above_hull_meV_per_atom": 0, "magnetic_order": "none"}, "notes_on_the_results": {"notes": ["The gap of these bands, 0.22 eV, is well under HSE06's with spin–orbit coupling, 0.62, but HSE06 can overstate the gaps of such compounds, so either may be the nearer.", "The remaining notes are on the crystal's structure and ground state.", "The ground state's band edges weren't searched for again with spin–orbit coupling, so its gap with that may be too wide.", "In r²SCAN, a gap as narrow as this crystal's is often half the real one, or less."]}, "run_times": {"this_property": ["r²SCAN single point with band energies, 6 runs (24 atoms, 48 k-points): from 30 s (bands at 191 k-points) to 3.7 min (bands at 320 k-points) on 16 vCPUs, summing to 9.3 min.", "r²SCAN single point with band energies (24 atoms, 48 k-points, bands at 1 k-point): 40 s on 4 vCPUs (Intel Xeon).", "BoltzTraP2, band interpolation and Boltzmann transport (24 atoms, 8 bands, 701 irreducible k-points): 13 s on 4 vCPUs (AMD EPYC).", "Together these used 2.6 vCPU-hours."]}}